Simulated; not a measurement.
{"series": "Ti at the Σ5 (001) twist boundary of fcc metals", "what_changes": "the host", "about": "These values are gathered from the members' own records, and the series may have further members that aren't given here. A pair of members is compared in the methods that have both. The methods disagree on it if two put it in opposite orders, each by more than any stated margin, and it's otherwise too close to tell if one is within that margin. Signs are counted likewise. A percentage is null where the mean size is within the margin. Agreement between methods doesn't show that they're right.", "quantities": [{"quantity": "segregation energy, in eV: the guest's lowest form at the boundary less its lowest in the bulk, so negative where it's bound", "methods_and_checks": ["r²SCAN relaxations, from a learned potential's search, with the other methods as single points on those structures, scaled to their own lattices. They're at 0 K, with one guest in a small periodic cell. In our tests on 14 cases in metals, twice the area moved the lowest segregation energy by 0.04 eV on average (6% of the mean size, and at most 0.20 eV), and the change in the work of separation by 0.05 eV on average (5% of the mean size, and at most 0.39 eV). Harder searches on other potentials found a form over 0.05 eV lower, in the bulk or at the boundary, in none of 40 random cases, and on the faces in 1 of 40. This sort missed its lab check, of segregation energies in metals. Differences between guests' enthalpies in one metal were off by 0.43 eV, or 139% of their measured size. The median of three of our higher-energy boundaries stood for a polycrystal. Ours is the lowest site's energy at 0 K, while a measurement is made hot, and averages over many sites."], "members": [{"member": "Al", "note": "In our tests transition metals in aluminium still felt their images in cells of this size, so the values may be off by about 0.1 eV, which can be all of a weak binding.", "r²SCAN": -0.26, "PBEsol": -0.23, "RPBE": -0.22}, {"member": "Cu", "r²SCAN": -0.3, "PBEsol": -0.29, "RPBE": -0.22}, {"member": "Rh", "r²SCAN": -0.16, "PBEsol": -0.16, "RPBE": -0.14}, {"member": "Ir", "r²SCAN": -0.19, "PBEsol": -0.18, "RPBE": -0.17}], "agreement": {"margin": 0.05, "all methods": {"on_each_member's_sign": {"agree": 4, "disagree": 0}, "on_each_pair's_order": {"agree": 2, "disagree": 0, "too_close_to_tell": 4}}, "PBEsol against r²SCAN": {"on_each_member's_sign": {"agree": 4, "disagree": 0}, "on_each_pair's_order": {"agree": 3, "disagree": 0, "too_close_to_tell": 3}, "mean_difference": 0.0125, "mean_absolute_difference_as_percent_of_the_mean_size": 5.5, "mean_absolute_difference_in_changes_between_members_as_percent_of_their_mean_size": 18.4}, "RPBE against r²SCAN": {"on_each_member's_sign": {"agree": 4, "disagree": 0}, "on_each_pair's_order": {"agree": 2, "disagree": 0, "too_close_to_tell": 4}, "mean_difference": 0.04, "mean_absolute_difference_as_percent_of_the_mean_size": 17.6, "mean_absolute_difference_in_changes_between_members_as_percent_of_their_mean_size": 40.8}}}, {"quantity": "change in the ideal work of separation, in eV for each guest, when the boundary is parted into two free faces, with the guest in its lowest form on or just under either face", "methods_and_checks": ["r²SCAN relaxations, from a learned potential's search, with the other methods as single points on those structures, scaled to their own lattices. They're at 0 K, with one guest in a small periodic cell. In our tests on 14 cases in metals, twice the area moved the lowest segregation energy by 0.04 eV on average (6% of the mean size, and at most 0.20 eV), and the change in the work of separation by 0.05 eV on average (5% of the mean size, and at most 0.39 eV). Harder searches on other potentials found a form over 0.05 eV lower, in the bulk or at the boundary, in none of 40 random cases, and on the faces in 1 of 40. This sort passed its lab check, of the sign of a guest's effect on cohesion in metals. Most of those measurements are loose, and the size of the change is unchecked."], "members": [{"member": "Al", "note": "In our tests transition metals in aluminium still felt their images in cells of this size, so the values may be off by about 0.1 eV, which can be all of a weak binding.", "r²SCAN": 0.27, "PBEsol": 0.25, "RPBE": 0.24}, {"member": "Cu", "r²SCAN": 0.19, "PBEsol": 0.18, "RPBE": 0.12}, {"member": "Rh", "r²SCAN": -0.2, "PBEsol": -0.17, "RPBE": -0.18}, {"member": "Ir", "r²SCAN": -0.14, "PBEsol": -0.11, "RPBE": -0.14}], "agreement": {"margin": 0.05, "all methods": {"on_each_member's_sign": {"agree": 4, "disagree": 0}, "on_each_pair's_order": {"agree": 5, "disagree": 0, "too_close_to_tell": 1}}, "PBEsol against r²SCAN": {"on_each_member's_sign": {"agree": 4, "disagree": 0}, "on_each_pair's_order": {"agree": 6, "disagree": 0}, "mean_difference": 0.0075, "mean_absolute_difference_as_percent_of_the_mean_size": 11.3, "mean_absolute_difference_in_changes_between_members_as_percent_of_their_mean_size": 10.9}, "RPBE against r²SCAN": {"on_each_member's_sign": {"agree": 4, "disagree": 0}, "on_each_pair's_order": {"agree": 5, "disagree": 0, "too_close_to_tell": 1}, "mean_difference": -0.02, "mean_absolute_difference_as_percent_of_the_mean_size": 15.0, "mean_absolute_difference_in_changes_between_members_as_percent_of_their_mean_size": 17.2}}}]}